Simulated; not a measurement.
{"formula": "IrNb3(PO4)6", "space_group": "R3", "property": "infrared spectrum", "method": {"name": "r²SCAN, from the harmonic vibrations at Γ and the Born charges", "program": "dft", "known_error": "In our tests of r²SCAN on 200 measured infrared and Raman lines of 41 crystals, half of the frequencies were within 1.6% and nine in ten within 7%, soft ones worst, but no intensity was compared with a measurement."}, "notes": ["By symmetry, the optical modes are 33A + 33E, seen in both Raman and infrared spectra.", "Only a few kinds of bond are examined in naming a mode's motion, so it may also stretch others.", "The lines are at their harmonic, transverse frequencies. Stability away from Γ wasn't calculated. Intensities are areas, averaged over directions and for a mole of the formula as it's written. A relative one has the largest as 100. Brackets give the direction of the field that is absorbed. Only the main shares of the kinetic energy are given.", "The values leave out spin–orbit coupling.", "The remaining notes are on the crystal's structure and ground state.", "In our tests on compounds of Rh, Ir, Pd, Pt or Au with oxygen or a halogen, the gap in r²SCAN was typically 30 to 50% narrower than HSE06's, which may itself be too wide.", "With spin–orbit coupling a gap in r²SCAN is usually too narrow, so it needn't be nearer the real one than the gap without."], "values": {"infrared_active_lines": 66, "strongest_line_cm-1": 919, "its_intensity_km_per_mol": 14773, "total_intensity_km_per_mol": 53426, "highest_polar_longitudinal_frequency_cm-1": 1236, "lines": [{"frequency_cm-1": 68, "symmetry": "E (⊥ c)", "relative_intensity": 0, "raman_active": true, "kinetic_energy": "O 84%", "motion": "turns PO₄ groups"}, {"frequency_cm-1": 98, "symmetry": "A (∥ c)", "relative_intensity": 0, "raman_active": true, "kinetic_energy": "O 66%, Ir 21%", "motion": "turns PO₄ groups"}, {"frequency_cm-1": 117, "symmetry": "E (⊥ c)", "relative_intensity": 0, "raman_active": true, "kinetic_energy": "O 79%", "motion": "turns PO₄ groups"}, {"frequency_cm-1": 133, "symmetry": "A (∥ c)", "relative_intensity": 0, "raman_active": true, "kinetic_energy": "O 47%, Nb 38%"}, {"frequency_cm-1": 133, "symmetry": "E (⊥ c)", "relative_intensity": 0, "raman_active": true, "kinetic_energy": "O 57%, P 16%"}, {"frequency_cm-1": 136, "symmetry": "A (∥ c)", "relative_intensity": 0, "raman_active": true, "kinetic_energy": "O 71%", "motion": "turns PO₄ groups"}, {"frequency_cm-1": 149, "symmetry": "E (⊥ c)", "relative_intensity": 0, "raman_active": true, "kinetic_energy": "O 57%, Nb 26%"}, {"frequency_cm-1": 151, "symmetry": "E (⊥ c)", "relative_intensity": 0, "raman_active": true, "kinetic_energy": "O 53%, Nb 25%"}, {"frequency_cm-1": 153, "symmetry": "A (∥ c)", "relative_intensity": 0, "raman_active": true, "kinetic_energy": "O 64%, Nb 21%"}, {"frequency_cm-1": 165, "symmetry": "A (∥ c)", "relative_intensity": 0, "raman_active": true, "kinetic_energy": "O 70%, P 18%", "motion": "shifts PO₄ groups"}, {"frequency_cm-1": 168, "symmetry": "A (∥ c)", "relative_intensity": 1, "raman_active": true, "kinetic_energy": "O 67%, P 20%"}, {"frequency_cm-1": 176, "symmetry": "E (⊥ c)", "relative_intensity": 1, "raman_active": true, "kinetic_energy": "O 48%, Nb 26%"}, {"frequency_cm-1": 205, "symmetry": "E (⊥ c)", "relative_intensity": 0, "raman_active": true, "kinetic_energy": "O 78%"}, {"frequency_cm-1": 210, "symmetry": "A (∥ c)", "relative_intensity": 0, "raman_active": true, "kinetic_energy": "O 91%", "motion": "turns PO₄ groups"}, {"frequency_cm-1": 221, "symmetry": "A (∥ c)", "relative_intensity": 0, "raman_active": true, "kinetic_energy": "O 80%"}, {"frequency_cm-1": 229, "symmetry": "E (⊥ c)", "relative_intensity": 5, "raman_active": true, "kinetic_energy": "O 78%"}, {"frequency_cm-1": 251, "symmetry": "E (⊥ c)", "relative_intensity": 0, "raman_active": true, "kinetic_energy": "O 75%, Nb 17%"}, {"frequency_cm-1": 251, "symmetry": "A (∥ c)", "relative_intensity": 1, "raman_active": true, "kinetic_energy": "O 68%"}, {"frequency_cm-1": 260, "symmetry": "A (∥ c)", "relative_intensity": 1, "raman_active": true, "kinetic_energy": "O 58%, Nb 37%"}, {"frequency_cm-1": 269, "symmetry": "E (⊥ c)", "relative_intensity": 2, "raman_active": true, "kinetic_energy": "O 78%, Nb 15%", "motion": "turns PO₄ groups"}, {"frequency_cm-1": 282, "symmetry": "A (∥ c)", "relative_intensity": 8, "raman_active": true, "kinetic_energy": "O 65%, Nb 29%"}, {"frequency_cm-1": 293, "symmetry": "E (⊥ c)", "relative_intensity": 0, "raman_active": true, "kinetic_energy": "O 64%, Nb 19%"}, {"frequency_cm-1": 305, "symmetry": "A (∥ c)", "relative_intensity": 2, "raman_active": true, "kinetic_energy": "O 75%"}, {"frequency_cm-1": 309, "symmetry": "E (⊥ c)", "relative_intensity": 10, "raman_active": true, "kinetic_energy": "O 74%, Nb 22%"}, {"frequency_cm-1": 316, "symmetry": "A (∥ c)", "relative_intensity": 5, "raman_active": true, "kinetic_energy": "O 85%"}, {"frequency_cm-1": 332, "symmetry": "E (⊥ c)", "relative_intensity": 4, "raman_active": true, "kinetic_energy": "O 86%"}, {"frequency_cm-1": 335, "symmetry": "E (⊥ c)", "relative_intensity": 30, "raman_active": true, "kinetic_energy": "O 78%, Nb 16%"}, {"frequency_cm-1": 360, "symmetry": "A (∥ c)", "relative_intensity": 7, "raman_active": true, "kinetic_energy": "O 72%, Nb 18%"}, {"frequency_cm-1": 366, "symmetry": "E (⊥ c)", "relative_intensity": 1, "raman_active": true, "kinetic_energy": "O 81%"}, {"frequency_cm-1": 367, "symmetry": "A (∥ c)", "relative_intensity": 1, "raman_active": true, "kinetic_energy": "O 86%"}, {"frequency_cm-1": 382, "symmetry": "E (⊥ c)", "relative_intensity": 5, "raman_active": true, "kinetic_energy": "O 87%"}, {"frequency_cm-1": 405, "symmetry": "E (⊥ c)", "relative_intensity": 1, "raman_active": true, "kinetic_energy": "O 93%", "motion": "bends PO₄ groups"}, {"frequency_cm-1": 425, "symmetry": "A (∥ c)", "relative_intensity": 0, "raman_active": true, "kinetic_energy": "O 96%", "motion": "bends PO₄ groups"}, {"frequency_cm-1": 432, "symmetry": "E (⊥ c)", "relative_intensity": 0, "raman_active": true, "kinetic_energy": "O 98%", "motion": "bends PO₄ groups"}, {"frequency_cm-1": 443, "symmetry": "A (∥ c)", "relative_intensity": 0, "raman_active": true, "kinetic_energy": "O 95%", "motion": "bends PO₄ groups"}, {"frequency_cm-1": 450, "symmetry": "A (∥ c)", "relative_intensity": 1, "raman_active": true, "kinetic_energy": "O 87%", "motion": "bends PO₄ groups"}, {"frequency_cm-1": 450, "symmetry": "E (⊥ c)", "relative_intensity": 0, "raman_active": true, "kinetic_energy": "O 95%", "motion": "bends PO₄ groups"}, {"frequency_cm-1": 454, "symmetry": "A (∥ c)", "relative_intensity": 0, "raman_active": true, "kinetic_energy": "O 91%", "motion": "bends PO₄ groups"}, {"frequency_cm-1": 541, "symmetry": "E (⊥ c)", "relative_intensity": 1, "raman_active": true, "kinetic_energy": "O 51%, P 47%", "motion": "bends PO₄ groups"}, {"frequency_cm-1": 552, "symmetry": "A (∥ c)", "relative_intensity": 0, "raman_active": true, "kinetic_energy": "O 51%, P 41%", "motion": "bends PO₄ groups"}, {"frequency_cm-1": 553, "symmetry": "E (⊥ c)", "relative_intensity": 0, "raman_active": true, "kinetic_energy": "O 51%, P 48%", "motion": "bends PO₄ groups"}, {"frequency_cm-1": 561, "symmetry": "A (∥ c)", "relative_intensity": 0, "raman_active": true, "kinetic_energy": "O 55%, P 44%", "motion": "bends PO₄ groups"}, {"frequency_cm-1": 571, "symmetry": "E (⊥ c)", "relative_intensity": 4, "raman_active": true, "kinetic_energy": "O 57%, P 37%", "motion": "bends PO₄ groups"}, {"frequency_cm-1": 578, "symmetry": "A (∥ c)", "relative_intensity": 0, "raman_active": true, "kinetic_energy": "O 55%, P 44%", "motion": "bends PO₄ groups"}, {"frequency_cm-1": 590, "symmetry": "E (⊥ c)", "relative_intensity": 0, "raman_active": true, "kinetic_energy": "O 54%, P 35%", "motion": "bends PO₄ groups"}, {"frequency_cm-1": 596, "symmetry": "A (∥ c)", "relative_intensity": 0, "raman_active": true, "kinetic_energy": "O 56%, P 33%", "motion": "bends PO₄ groups"}, {"frequency_cm-1": 632, "symmetry": "A (∥ c)", "relative_intensity": 4, "raman_active": true, "kinetic_energy": "O 57%, P 43%", "motion": "bends PO₄ groups"}, {"frequency_cm-1": 640, "symmetry": "E (⊥ c)", "relative_intensity": 0, "raman_active": true, "kinetic_energy": "O 58%, P 38%", "motion": "bends PO₄ groups"}, {"frequency_cm-1": 665, "symmetry": "E (⊥ c)", "relative_intensity": 0, "raman_active": true, "kinetic_energy": "O 61%, P 31%", "motion": "bends PO₄ groups"}, {"frequency_cm-1": 673, "symmetry": "A (∥ c)", "relative_intensity": 0, "raman_active": true, "kinetic_energy": "O 62%, P 29%", "motion": "bends PO₄ groups"}, {"frequency_cm-1": 919, "symmetry": "E (⊥ c)", "relative_intensity": 100, "raman_active": true, "kinetic_energy": "O 64%, P 36%", "motion": "stretches P–O antisymmetrically"}, {"frequency_cm-1": 925, "symmetry": "A (∥ c)", "relative_intensity": 54, "raman_active": true, "kinetic_energy": "O 63%, P 36%", "motion": "stretches P–O antisymmetrically"}, {"frequency_cm-1": 927, "symmetry": "E (⊥ c)", "relative_intensity": 12, "raman_active": true, "kinetic_energy": "O 70%, P 30%", "motion": "stretches P–O antisymmetrically"}, {"frequency_cm-1": 948, "symmetry": "A (∥ c)", "relative_intensity": 0, "raman_active": true, "kinetic_energy": "O 63%, P 36%", "motion": "stretches P–O antisymmetrically"}, {"frequency_cm-1": 951, "symmetry": "E (⊥ c)", "relative_intensity": 11, "raman_active": true, "kinetic_energy": "O 67%, P 32%", "motion": "stretches P–O antisymmetrically"}, {"frequency_cm-1": 964, "symmetry": "E (⊥ c)", "relative_intensity": 17, "raman_active": true, "kinetic_energy": "O 67%, P 33%", "motion": "stretches P–O antisymmetrically"}, {"frequency_cm-1": 1053, "symmetry": "E (⊥ c)", "relative_intensity": 9, "raman_active": true, "kinetic_energy": "O 91%", "motion": "stretches P–O"}, {"frequency_cm-1": 1053, "symmetry": "A (∥ c)", "relative_intensity": 13, "raman_active": true, "kinetic_energy": "O 90%", "motion": "stretches P–O"}, {"frequency_cm-1": 1059, "symmetry": "E (⊥ c)", "relative_intensity": 4, "raman_active": true, "kinetic_energy": "O 94%", "motion": "stretches P–O"}, {"frequency_cm-1": 1101, "symmetry": "A (∥ c)", "relative_intensity": 0, "raman_active": true, "kinetic_energy": "O 98%", "motion": "stretches P–O symmetrically"}, {"frequency_cm-1": 1134, "symmetry": "E (⊥ c)", "relative_intensity": 18, "raman_active": true, "kinetic_energy": "O 68%, P 32%", "motion": "stretches P–O antisymmetrically"}, {"frequency_cm-1": 1137, "symmetry": "A (∥ c)", "relative_intensity": 10, "raman_active": true, "kinetic_energy": "O 69%, P 31%", "motion": "stretches P–O antisymmetrically"}, {"frequency_cm-1": 1180, "symmetry": "A (∥ c)", "relative_intensity": 0, "raman_active": true, "kinetic_energy": "O 71%, P 29%", "motion": "stretches P–O antisymmetrically"}, {"frequency_cm-1": 1182, "symmetry": "E (⊥ c)", "relative_intensity": 6, "raman_active": true, "kinetic_energy": "O 69%, P 31%", "motion": "stretches P–O antisymmetrically"}, {"frequency_cm-1": 1200, "symmetry": "A (∥ c)", "relative_intensity": 1, "raman_active": true, "kinetic_energy": "O 73%, P 27%", "motion": "stretches P–O antisymmetrically"}, {"frequency_cm-1": 1235, "symmetry": "A (∥ c)", "relative_intensity": 0, "raman_active": true, "kinetic_energy": "O 65%, P 35%", "motion": "stretches P–O antisymmetrically"}]}, "structure": {"cell": {"a": 8.592, "c": 22.291}, "sites": [["Ir", "3a", 0, 0, 0.002], ["Nb", "3a", 0, 0, 0.2171], ["Nb", "3a", 0, 0, 0.4991], ["Nb", "3a", 0, 0, 0.7138], ["P", "9b", 0.0053, 0.2808, 0.105], ["P", "9b", 0.0067, 0.7179, 0.6079], ["O", "9b", 0.0067, 0.8188, 0.5508], ["O", "9b", 0.0041, 0.8153, 0.2664], ["O", "9b", 0.0565, 0.2152, 0.7605], ["O", "9b", 0.0719, 0.2209, 0.0525], ["O", "9b", 0.1471, 0.4786, 0.1167], ["O", "9b", 0.1587, 0.4743, 0.8297], ["O", "9b", 0.1764, 0.7146, 0.3278], ["O", "9b", 0.188, 0.7354, 0.614]], "relaxed_in": "r²SCAN", "starting_structure": "a guess, made by putting other elements into another crystal's structure, and relaxing or resizing it with learned potentials"}, "ground_state": {"method": "r²SCAN", "program": "dft", "energy_above_hull_meV_per_atom": 0, "magnetic_order": "none"}, "notes_on_the_results": {"notes": ["The Born charges, as means over directions and each element's atoms, are 2.60 for Ir, 7.18 for Nb, 4.79 for P and −2.20 for O. A line's dipole needn't follow from the mean Born charges, since their principal values run from 3.33 to 6.02 for P and from −5.46 to −0.72 for O."]}, "run_times": {"this_property": ["r²SCAN DFPT Γ-point phonons, permittivity and Born charges with their ground state (34 atoms, 4×4×4 k-mesh, further k-points of its own for the field's response): 2.9 min on 16 vCPUs (AMD EPYC)."]}}